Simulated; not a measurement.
{"material": "Fm-3m Al(111) on C2/m SrBi₂O₄(100)", "family": "metals on semiconductors and insulators", "design": {"substrate": "SrBi2O4", "film": "Al", "fit": 1}, "method": "One abrupt interface between two stoichiometric slabs in vacuum, at 0 K, with the film strained to the substrate. Indices are on the axes of each space group's standard setting. Each crystal was relaxed beforehand in r²SCAN+rVV10 in VASP. The learned potential PET-MAD ranked its faces and endings, and with D3 chose the arrangement, and but for magnetic metals and some other magnets set the film's thinning and inner displacements and each slab's far face, which DFT holds as they are. r²SCAN+rVV10 in our DFT code (PAW, 480 eV, dipole correction) relaxed up to 6 Å on each side of the interface, and the same atoms of each slab alone, for up to three pairs of endings. The values are those of the pair with the highest work of separation less the cost of its two cuts, which is the potential's less what the bare slabs gain in DFT. Band edges are those of the unstrained bulk crystals in HSE06, plus any spin–orbit shift from r²SCAN in VASP, lined up by the atoms' potentials in each slab's middle, and followed to the interface along any field there.", "check_against_measurements": {"summary": "The barriers were compared with published measurements on 249 pairs, whatever face was measured and with a pair's two barriers related by its measured gap, and were 0.45 eV off for electrons and 0.53 for holes (root mean square), with the largest misses on wide gaps. Their differences between two substrates under one metal beat predicting none, though for electrons only narrowly without the gaps of over 5 eV, but those between two metals on one substrate didn't: they were 0.44 eV off against 0.38, though 70% of those measured at 0.2 eV or more had the right sign. The works were compared with those of 62 pairs, mostly from liquid drops on ceramics or glass and then raised by 28% (the median by which the solid metals' calculated surface energies exceed their liquids' measured surface tensions), and were 0.76 J/m² too high on average, most of all on nitrides, SiC and diamond, and their differences were worse than predicting none (1.04 against 0.54 J/m²). The dipole is unchecked. Where two metals' barriers were calculated to differ by 0.65 eV or more, the measured difference was typically a third of that, so a ranking of metals is the calculation's, and may not hold in real contacts. The 25 electron barriers that were calculated at 0.6 eV or less, with 1.5 eV or more for holes, were 0.5 eV too low on average. About a fifth of the library was added after this comparison: most of its magnets, ordered alloys and semimetals, every crystal of over 24 atoms, and those with Pr, Nd or a noble gas. Eleven electron barriers with those metals, seven of them Cr's, were then 0.77 eV off, or 0.43 without Cr on BN, which was 2.2 eV too low. Three more were stopped unfinished.", "properties": {"electron barrier": {"bar": "missed, with an error in a change of substrate of 0.63 eV, against a bar of 0.40 and 1.31 for predicting no change", "least_change_taken_as_resolved": "0.65 eV"}, "hole barrier": {"bar": "missed, with an error in a change of substrate of 0.80 eV, against a bar of 0.40 and 1.71 for predicting no change", "least_change_taken_as_resolved": "0.8 eV"}}, "failed": {"a barrier's change between two metals on one substrate": "an error of 0.44 eV, against a bar of 0.40 and 0.38 for predicting no change", "work of separation": "an error in a change of 1.04 J/m², against a bar of 0.45 and 0.54 for predicting no change"}}, "known_limit": "Against measurements of liquid metals on crystals with a gap, this method's works of separation did worse than predicting no change. They are those of ideal, clean faces, and can be many times the measured ones, above all on diamond, SiC and nitrides. Our DFT code often warns that a k-mesh, which is shifted off Γ, lacks the crystal's symmetry. For 107 bulk crystals with that warning, the HSE06 gaps were within 0.1 eV of VASP's. Its effect on the slabs is untested.", "warnings": ["Nothing tests how far the two crystals would react in time, or whether this interface could be grown. Other faces, endings or oxygen contents can give very different values."], "substrate": {"formula": "SrBi2O4", "space_group": "C2/m", "lattice_lengths_A": [19.207, 4.337, 6.036], "face": "(100)", "cells_in_the_ending": 1, "outer_planes_before_relaxing": "BiO₂, Bi at 0.4 Å, O at 1.9 Å, O at 2.5 Å", "on_the_relaxed_bare_face": "each element's outermost atom lies at a depth of 0.0 Å for Bi, 0.3 Å for O and 3.1 Å for Sr", "hse06_gap_eV": 3.53, "r2scan_rvv10_gap_without_spin_orbit_coupling_eV": 2.99, "spin_orbit_coupling_included": true, "bare_ionisation_energy_eV": 5.39, "bare_electron_affinity_eV": 1.85}, "film": {"formula": "Al", "space_group": "Fm-3m", "lattice_lengths_A": [3.978, 3.978, 3.978], "face": "(111)", "cells_in_the_ending": 1, "outer_planes_before_relaxing": "Al, Al at 2.3 Å", "note": "The lattice lengths are the unstrained crystal's, and the bare levels the strained film's.", "bare_work_function_eV": 4.18}, "fit": "15 cells of Al(111) on 4 of SrBi₂O₄(100), with [2-31] along [011], in 104.7 Å² and 202 atoms; the film is strained by +2.0% and −0.1% in the plane and −0.6% along its normal", "values": {"electron_barrier_eV": 0.92, "hole_barrier_eV": 2.61, "work_of_separation_J_per_m2": 0.5, "shortest_distance_across_A": 1.84, "interface_dipole_eV": 1.41}, "standard_errors": {}, "definitions": {"electron_barrier_eV": "The substrate's conduction edge less the Fermi level.", "hole_barrier_eV": "The Fermi level less the substrate's valence edge.", "work_of_separation_J_per_m2": "The energy to part the interface into two relaxed slabs, with the film still strained.", "shortest_distance_across_A": "The shortest distance between an atom of the substrate and one of the film.", "interface_dipole_eV": "How far joining raises the film's levels against the substrate's, from where a common vacuum level puts them."}, "search": ["the learned potential PET-MAD, with D3's dispersion, relaxed 32 placings, and has a work of separation of 0.64 J/m² for this one", "SrBi₂O₄ ends, before relaxing and in one cell of its face, in BiO₂, Bi at 0.4 Å, O at 1.9 Å, O at 2.5 Å"], "other_endings": [], "bonding": "shortest distance across 1.84 Å (Al–O, the film's atom first); contacts within 1.17 times their covalent radii and 0.7 Å of both atoms' shortest: Al–O 1.9 per nm² at 1.84 Å", "structure": {"cell_A": [[4.337, 6.036, 0.0], [-13.012, 6.036, 0.0], [0.0, 0.0, 44.8]], "symbols": "Bi O O Bi O O Sr Sr O O Bi O O Bi Bi O O Bi O O Sr Sr O O Bi O O Bi Bi O O Bi O O Sr Sr O O Bi O O Bi Bi O O Bi O O Sr Sr O O Bi O O Bi Bi O O Bi O O Sr Sr O O Bi O O Bi Bi O O Bi O O Sr Sr O O Bi O O Bi Bi O O Bi O O Sr Sr O O Bi O O Bi Bi O O Bi O O Sr Sr O O Bi O O Bi Al Al Al Al Al Al Al Al Al Al Al Al Al Al Al Al Al Al Al Al Al Al Al Al Al Al Al Al Al Al Al Al Al Al Al Al Al Al Al Al Al Al Al Al Al Al Al Al Al Al Al Al Al Al Al Al Al Al Al Al Al Al Al Al Al Al Al Al Al Al Al Al Al Al Al Al Al Al Al Al Al Al Al Al Al Al Al Al Al Al", "substrate_atoms": 112, "positions_from_the_learned_potential_A": [[-6.51, 9.14, 7.01], [-8.67, 9.77, 7.31], [-10.84, 5.21, 7.35], [-8.68, 11.93, 7.43], [-6.5, 8.42, 8.9], [-8.67, 5.84, 9.45], [-8.67, 9.46, 10.07], [-6.5, 6.59, 10.59], [-6.51, 10.22, 11.22], [-8.67, 7.63, 11.76], [-6.51, 10.15, 13.23], [-8.67, 10.83, 13.38], [-6.51, 6.28, 13.38], [-4.34, 6.93, 13.67], [-8.67, 9.82, 16.56], [-6.51, 10.47, 16.85], [-8.67, 11.95, 16.85], [-6.51, 6.6, 17.0], [-4.34, 9.12, 18.47], [-6.52, 6.53, 19.02], [-6.52, 10.13, 19.57], [-8.69, 7.27, 20.14], [-8.71, 10.91, 20.93], [-6.53, 8.39, 21.32], [-8.54, 4.8, 22.82], [-10.81, 5.43, 23.81], [-8.74, 6.96, 22.9], [-6.48, 7.62, 23.19], [-6.51, 3.1, 7.01], [-4.33, 9.77, 7.31], [-6.5, 5.21, 7.35], [-8.68, 5.89, 7.43], [-2.17, 8.42, 8.9], [-4.34, 5.84, 9.45], [-4.34, 9.46, 10.07], [-2.17, 6.59, 10.59], [-6.51, 4.19, 11.22], [-4.34, 7.63, 11.76], [-6.51, 4.11, 13.23], [-8.67, 4.8, 13.38], [-2.17, 6.28, 13.38], [-0.0, 6.93, 13.67], [-4.34, 9.82, 16.56], [-6.51, 4.43, 16.85], [-8.67, 5.92, 16.85], [-2.17, 6.6, 17.0], [-4.34, 3.08, 18.47], [-2.15, 6.52, 19.02], [-6.51, 4.12, 19.6], [-4.34, 7.27, 20.12], [-8.79, 4.88, 20.82], [-2.16, 8.4, 21.34], [-4.34, 4.82, 22.74], [-6.5, 5.53, 22.7], [-4.33, 6.99, 22.85], [-2.17, 7.59, 23.19], [2.17, 3.1, 7.01], [0.0, 3.73, 7.31], [2.17, 5.21, 7.35], [-0.0, 5.89, 7.43], [-10.84, 8.42, 8.9], [-8.67, 11.88, 9.45], [0.0, 3.43, 10.07], [-10.84, 6.59, 10.59], [2.17, 4.19, 11.22], [0.0, 1.6, 11.76], [2.17, 4.11, 13.23], [0.0, 4.8, 13.38], [-10.84, 6.28, 13.38], [-8.67, 6.93, 13.67], [0.0, 3.79, 16.56], [2.17, 4.43, 16.85], [0.0, 5.92, 16.85], [-10.84, 6.6, 17.0], [-8.67, 9.12, 18.47], [-10.86, 6.51, 19.02], [2.18, 4.08, 19.57], [-0.01, 1.23, 20.15], [0.11, 4.85, 20.78], [-10.87, 8.28, 21.32], [-8.65, 10.79, 22.95], [2.18, 5.26, 23.76], [-0.0, 0.86, 22.96], [-10.83, 7.68, 23.28], [-2.17, 3.1, 7.01], [-4.33, 3.73, 7.31], [-2.17, 5.21, 7.35], [-4.34, 5.89, 7.43], [-2.17, 2.38, 8.9], [0.0, 5.84, 9.45], [-4.34, 3.43, 10.07], [2.17, 6.59, 10.59], [-2.17, 4.19, 11.22], [0.0, 7.63, 11.76], [-2.17, 4.11, 13.23], [-4.34, 4.8, 13.38], [2.17, 6.28, 13.38], [-0.0, 0.89, 13.67], [-4.34, 3.79, 16.56], [-2.17, 4.43, 16.85], [-4.34, 5.92, 16.85], [2.17, 6.6, 17.0], [-0.0, 3.08, 18.47], [2.18, 6.51, 19.02], [-2.16, 4.12, 19.6], [0.01, 7.28, 20.13], [-4.34, 4.85, 20.73], [-2.11, 2.32, 21.39], [-0.14, 4.75, 22.77], [-2.17, 5.51, 22.66], [0.09, 6.9, 22.84], [-2.19, 1.59, 23.3], [-1.09, 1.95, 37.79], [0.56, 2.08, 35.49], [-0.12, 0.59, 33.21], [-1.08, 1.93, 30.92], [0.56, 2.07, 28.66], [-0.1, 0.56, 26.44], [-3.69, 3.16, 37.79], [-2.05, 3.28, 35.49], [-2.72, 1.8, 33.21], [-3.69, 3.14, 30.92], [-2.03, 3.27, 28.67], [-2.65, 1.78, 26.45], [-1.38, 4.77, 37.79], [0.27, 4.89, 35.49], [-0.41, 3.41, 33.21], [-1.37, 4.75, 30.92], [0.3, 4.88, 28.64], [-0.31, 3.45, 26.37], [0.94, 6.38, 37.79], [2.58, 6.5, 35.49], [1.9, 5.02, 33.21], [0.94, 6.36, 30.92], [2.58, 6.46, 28.67], [2.0, 5.03, 25.57], [-6.29, 4.37, 37.79], [-4.65, 4.49, 35.49], [-5.33, 3.01, 33.21], [-6.29, 4.35, 30.92], [-4.65, 4.46, 28.64], [-5.3, 2.99, 26.38], [-3.98, 5.98, 37.79], [-2.34, 6.1, 35.49], [-3.01, 4.61, 33.21], [-3.98, 5.96, 30.92], [-2.33, 6.07, 28.65], [-2.96, 4.58, 26.35], [-1.66, 7.59, 37.79], [-0.02, 7.71, 35.49], [-0.7, 6.22, 33.21], [-1.66, 7.57, 30.92], [-0.02, 7.68, 28.67], [-0.6, 6.2, 26.38], [-8.89, 5.58, 37.79], [-7.25, 5.7, 35.49], [-7.93, 4.21, 33.21], [-8.89, 5.55, 30.92], [-7.27, 5.66, 28.65], [-7.99, 4.14, 26.36], [-6.58, 7.18, 37.79], [-4.94, 7.31, 35.49], [-5.62, 5.82, 33.21], [-6.58, 7.16, 30.92], [-4.95, 7.27, 28.66], [-5.66, 5.78, 26.38], [-4.27, 8.79, 37.79], [-2.62, 8.92, 35.49], [-3.3, 7.43, 33.21], [-4.27, 8.77, 30.92], [-2.63, 8.88, 28.65], [-3.33, 7.37, 26.39], [-11.5, 6.78, 37.79], [-9.85, 6.91, 35.49], [-10.53, 5.42, 33.21], [-11.49, 6.76, 30.92], [-9.87, 6.86, 28.67], [-10.63, 5.3, 25.63], [-9.18, 8.39, 37.79], [-7.54, 8.52, 35.49], [-8.22, 7.03, 33.21], [-9.18, 8.37, 30.92], [-7.55, 8.47, 28.66], [-8.34, 6.92, 26.39], [-6.87, 10.0, 37.79], [-5.23, 10.12, 35.49], [-5.9, 8.64, 33.21], [-6.87, 9.98, 30.92], [-5.25, 10.1, 28.64], [-5.98, 8.62, 26.39], [1.23, 3.56, 37.79], [-10.14, 9.72, 35.49], [-10.82, 8.24, 33.21], [1.23, 3.54, 30.92], [-10.16, 9.72, 28.67], [-10.82, 8.23, 26.42], [3.54, 5.17, 37.79], [-7.83, 11.33, 35.49], [-8.51, 9.85, 33.21], [3.54, 5.15, 30.92], [-7.8, 11.3, 28.64], [-8.55, 9.81, 26.42]], "relaxed_positions_A": [[-6.51, 9.14, 7.01], [-8.67, 9.77, 7.31], [-10.84, 5.21, 7.35], [-8.68, 11.93, 7.43], [-6.5, 8.42, 8.9], [-8.67, 5.84, 9.45], [-8.67, 9.46, 10.07], [-6.5, 6.59, 10.59], [-6.51, 10.22, 11.22], [-8.67, 7.63, 11.76], [-6.51, 10.15, 13.23], [-8.67, 10.83, 13.38], [-6.51, 6.28, 13.38], [-4.34, 6.93, 13.67], [-8.67, 9.82, 16.56], [-6.51, 10.47, 16.85], [-8.67, 11.95, 16.85], [-6.51, 6.6, 17.0], [-4.34, 9.12, 18.47], [-6.52, 6.54, 19.01], [-6.54, 10.13, 19.6], [-8.69, 7.27, 20.18], [-8.71, 10.9, 20.94], [-6.53, 8.37, 21.3], [-8.56, 4.79, 22.81], [-10.82, 5.46, 23.88], [-8.75, 6.95, 22.86], [-6.49, 7.6, 23.18], [-6.51, 3.1, 7.01], [-4.33, 9.77, 7.31], [-6.5, 5.21, 7.35], [-8.68, 5.89, 7.43], [-2.17, 8.42, 8.9], [-4.34, 5.84, 9.45], [-4.34, 9.46, 10.07], [-2.17, 6.59, 10.59], [-6.51, 4.19, 11.22], [-4.34, 7.63, 11.76], [-6.51, 4.11, 13.23], [-8.67, 4.8, 13.38], [-2.17, 6.28, 13.38], [0.0, 6.93, 13.67], [-4.34, 9.82, 16.56], [-6.51, 4.43, 16.85], [-8.67, 5.92, 16.85], [-2.17, 6.6, 17.0], [-4.34, 3.08, 18.47], [-2.15, 6.53, 19.01], [-6.52, 4.14, 19.63], [-4.34, 7.28, 20.15], [-8.81, 4.87, 20.8], [-2.15, 8.4, 21.32], [-4.35, 4.79, 22.71], [-6.52, 5.51, 22.62], [-4.33, 6.97, 22.82], [-2.17, 7.56, 23.18], [2.17, 3.1, 7.01], [0.0, 3.73, 7.31], [2.17, 5.21, 7.35], [-0.0, 5.89, 7.43], [-10.84, 8.42, 8.9], [-8.67, 11.88, 9.45], [0.0, 3.43, 10.07], [-10.84, 6.59, 10.59], [2.17, 4.19, 11.22], [0.0, 1.6, 11.76], [2.17, 4.11, 13.23], [0.0, 4.8, 13.38], [-10.84, 6.28, 13.38], [-8.67, 6.93, 13.67], [0.0, 3.79, 16.56], [2.17, 4.43, 16.85], [0.0, 5.92, 16.85], [-10.84, 6.6, 17.0], [-8.67, 9.12, 18.47], [-10.86, 6.52, 19.0], [2.19, 4.08, 19.61], [-0.01, 1.23, 20.2], [0.12, 4.85, 20.76], [-10.88, 8.26, 21.32], [-8.65, 10.8, 22.99], [2.18, 5.28, 23.82], [-0.0, 0.86, 22.94], [-10.83, 7.69, 23.29], [-2.17, 3.1, 7.01], [-4.33, 3.73, 7.31], [-2.17, 5.21, 7.35], [-4.34, 5.89, 7.43], [-2.17, 2.38, 8.9], [0.0, 5.84, 9.45], [-4.34, 3.43, 10.07], [2.17, 6.59, 10.59], [-2.17, 4.19, 11.22], [0.0, 7.63, 11.76], [-2.17, 4.11, 13.23], [-4.34, 4.8, 13.38], [2.17, 6.28, 13.38], [0.0, 0.89, 13.67], [-4.34, 3.79, 16.56], [-2.17, 4.43, 16.85], [-4.34, 5.92, 16.85], [2.17, 6.6, 17.0], [0.0, 3.08, 18.47], [2.18, 6.51, 19.01], [-2.15, 4.13, 19.64], [0.02, 7.28, 20.16], [-4.34, 4.85, 20.7], [-2.12, 2.31, 21.39], [-0.13, 4.73, 22.77], [-2.16, 5.48, 22.59], [0.1, 6.88, 22.82], [-2.19, 1.58, 23.32], [-1.06, 1.95, 37.82], [0.59, 2.08, 35.51], [-0.09, 0.59, 33.23], [-1.06, 1.93, 30.95], [0.58, 2.08, 28.68], [-0.1, 0.59, 26.45], [-3.66, 3.16, 37.82], [-2.02, 3.29, 35.51], [-2.69, 1.8, 33.23], [-3.66, 3.14, 30.95], [-2.0, 3.28, 28.68], [-2.7, 1.8, 26.48], [-1.35, 4.77, 37.82], [0.3, 4.89, 35.51], [-0.38, 3.41, 33.23], [-1.35, 4.75, 30.95], [0.33, 4.89, 28.64], [-0.34, 3.45, 26.38], [0.97, 6.38, 37.82], [2.61, 6.5, 35.51], [1.93, 5.02, 33.23], [0.97, 6.36, 30.95], [2.62, 6.46, 28.68], [2.0, 5.06, 25.64], [-6.26, 4.37, 37.82], [-4.62, 4.49, 35.51], [-5.3, 3.01, 33.23], [-6.26, 4.35, 30.95], [-4.63, 4.47, 28.67], [-5.32, 3.0, 26.41], [-3.95, 5.98, 37.82], [-2.31, 6.1, 35.51], [-2.98, 4.62, 33.23], [-3.95, 5.96, 30.95], [-2.3, 6.07, 28.68], [-2.98, 4.6, 26.39], [-1.64, 7.59, 37.82], [0.01, 7.71, 35.51], [-0.67, 6.22, 33.23], [-1.63, 7.57, 30.95], [0.0, 7.7, 28.68], [-0.65, 6.23, 26.4], [-8.86, 5.58, 37.82], [-7.22, 5.7, 35.51], [-7.9, 4.21, 33.23], [-8.86, 5.55, 30.95], [-7.24, 5.66, 28.66], [-7.95, 4.18, 26.38], [-6.55, 7.19, 37.82], [-4.91, 7.31, 35.51], [-5.59, 5.82, 33.23], [-6.55, 7.16, 30.95], [-4.93, 7.28, 28.68], [-5.64, 5.8, 26.41], [-4.24, 8.79, 37.82], [-2.6, 8.92, 35.51], [-3.27, 7.43, 33.23], [-4.24, 8.77, 30.95], [-2.61, 8.89, 28.68], [-3.32, 7.4, 26.44], [-11.47, 6.78, 37.82], [-9.82, 6.91, 35.51], [-10.5, 5.42, 33.23], [-11.47, 6.76, 30.95], [-9.84, 6.87, 28.67], [-10.62, 5.35, 25.71], [-9.15, 8.39, 37.82], [-7.51, 8.52, 35.51], [-8.19, 7.03, 33.23], [-9.15, 8.37, 30.95], [-7.54, 8.49, 28.69], [-8.28, 6.95, 26.41], [-6.84, 10.0, 37.82], [-5.2, 10.13, 35.51], [-5.88, 8.64, 33.23], [-6.84, 9.98, 30.95], [-5.23, 10.13, 28.65], [-5.93, 8.63, 26.44], [1.26, 3.56, 37.82], [-10.11, 9.72, 35.51], [-10.79, 8.24, 33.23], [1.26, 3.54, 30.95], [-10.13, 9.74, 28.66], [-10.82, 8.24, 26.46], [3.57, 5.17, 37.82], [-7.8, 11.33, 35.51], [-8.48, 9.85, 33.23], [3.57, 5.15, 30.95], [-7.76, 11.31, 28.63], [-8.52, 9.82, 26.42]], "largest_force_eV_per_A": 0.044}, "run_times": ["structure search with the learned potential PET-MAD and D3 (202 atoms): 328 s on 16 vCPUs (AMD EPYC).", "r²SCAN+rVV10 potentials and edges of a bulk crystal in our DFT code (14 atoms): 9 s on 16 vCPUs (AMD EPYC).", "HSE06 band edges of a bulk crystal in our DFT code (14 atoms): 13 s on 16 vCPUs (AMD EPYC).", "r²SCAN+rVV10 relaxation of a slab in our DFT code, 3 runs (90 to 202 atoms): 48 to 587 s each on 16 vCPUs (AMD EPYC, Intel Xeon).", "r²SCAN+rVV10 single point of a slab in our DFT code, 3 runs (90 to 202 atoms): 28 to 394 s each on 16 vCPUs (AMD EPYC)."]}